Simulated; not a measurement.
{"formula": "Cs2KCmF6", "space_group": "P-1", "property": "magnetic ground state among collinear orders", "method": {"name": "r²SCAN", "program": "dft", "known_error": "On compounds of Ce, Yb and the actinides in our tests, it told rightly whether a magnet has a net moment or is an antiferromagnet in 29 of 41, and gave moments to 30 of 43 that have no magnetic order."}, "notes": ["The moments are spins alone, and a site's is that within a sphere whose radius is about 0.4 of its atom's shortest bond.", "The values with spin–orbit coupling rest on a further run, with no atom moved and the spins started along c. All the others leave it out.", "Nearly all the compounds of Cm from which the hull is built are copies of like elements' compounds, so a missing competing phase is likelier than usual.", "The gap of a halide in r²SCAN is typically 25 to 35% too narrow, by our tests.", "With spin–orbit coupling a gap in r²SCAN is usually too narrow, so it needn't be nearer the real one than the gap without."], "caution": "Some of these results are doubtful; see the notes after them.", "structure": {"cell": {"a": 6.719, "b": 6.72, "c": 6.791, "alpha": 60.52, "beta": 60.4, "gamma": 89.99}, "sites": [["Cs", "2i", 0.2483, 0.7483, 0.5001], ["K", "1a", 0, 0, 0], ["Cm", "1e", 0.5, 0.5, 0], ["F", "2i", 0.2144, 0.3219, 0.9979], ["F", "2i", 0.2596, 0.2736, 0.4671], ["F", "2i", 0.326, 0.7917, 0.9898]], "relaxed_in": "r²SCAN", "starting_structure": "a guess, made by putting other elements into another crystal's structure, with its cell estimated from like compounds, by learned potentials and a fit to DFT's volumes"}, "values": {"magnetic_order": "ferromagnetic", "kind_of_order_is_decided_in_this_method": false, "net_moment_μB_per_formula_unit": 7.0, "magnetisation_T": 0.37, "site_moments_μB": {"Cm": 6.35}, "with_spin_orbit": {"sizes_of_spin_moments_μB": {"Cm": 6.18}, "net_spin_moment_μB_per_formula_unit": 6.83}, "without_it_on_the_same_k_points": {"sizes_of_spin_moments_μB": {"Cm": 6.35}, "net_spin_moment_μB_per_formula_unit": 7.0}, "list_of_orders": [{"order": "spins opposed in none of the Cm–Cm pairs at 6.72 Å and all at 6.80 Å", "energy_meV_per_magnetic_atom": -0.1}, {"order": "spins opposed in half of the Cm–Cm pairs at 6.72 Å and half at 6.80 Å", "energy_meV_per_magnetic_atom": 0.0}, {"order": "parallel spins", "energy_meV_per_magnetic_atom": 0}, {"order": "spins opposed in all of the Cm–Cm pairs at 6.72 Å and half at 6.80 Å", "energy_meV_per_magnetic_atom": 0.0}]}, "ground_state": {"method": "r²SCAN", "program": "dft", "energy_above_hull_meV_per_atom": 9}, "notes_on_the_results": {"notes": ["By their coarse meshes of k-points, the list's energies can be several meV off.", "The lowest orders that were compared lie within 1 meV per magnetic atom of each other, so in this method the crystal would order only below about 10 K, if at all, unless other pairs of spins couple more strongly.", "The magnetic order is undecided, since the lowest states are too close to rank with confidence. One of them has opposed spins and no net moment, and the values are for another.", "This is the lowest state found from eight collinear starts. The list's distances and energies, per Cm, are from rougher runs with fewer k-points, on the structure relaxed from parallel spins. With the full k-points, and relaxed only where that promised a gain, the best other state lies within 0.1 meV per Cm of it. The gap depends on the order: in r²SCAN and on the same k-points, another state, with opposed spins and no net moment, has a gap that is 0.07 eV wider."]}}